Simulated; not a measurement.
{"formula": "SrMoO3(SeO3)", "space_group": "P-1", "property": "Bader charges", "method": {"name": "r²SCAN, with Bader's analysis of the density", "program": "our DFT code", "known_error": "In our tests on over 100 crystals, our DFT code's and VASP's mean charges of an element differed by 0.01 e in the median, and by about 0.3 e at most, in perchlorates, where our DFT code's match a calculation with all the electrons."}, "notes": ["Sites are numbered by element in the order of the structure's list, and are given only where an element's atoms differ by 0.05 e or more.", "A Bader charge is not an oxidation state: in a salt it's usually smaller, and in an alloy it also counts how the atoms share the space.", "Our own script averages the atoms' charges, and gives any maximum of the density on a bond between two like atoms of a non-metal or metalloid to those atoms.", "The remaining notes are on the crystal's structure and ground state.", "The gap in r²SCAN is typically 20 to 30% too narrow, by our tests."], "structure": {"cell": {"a": 6.861, "b": 7.229, "c": 10.826, "alpha": 80.73, "beta": 78.49, "gamma": 89.42}, "sites": [["Sr", "2i", 0.1571, 0.2111, 0.1537], ["Sr", "2i", 0.2606, 0.3604, 0.488], ["Mo", "2i", 0.3345, 0.0553, 0.7936], ["Mo", "2i", 0.3335, 0.5496, 0.8022], ["Se", "2i", 0.1214, 0.6918, 0.2143], ["Se", "2i", 0.2178, 0.8571, 0.528], ["O", "2i", 0.012, 0.109, 0.8051], ["O", "2i", 0.0187, 0.1817, 0.393], ["O", "2i", 0.0216, 0.4781, 0.8228], ["O", "2i", 0.0817, 0.6304, 0.3745], ["O", "2i", 0.2304, 0.7855, 0.8235], ["O", "2i", 0.2924, 0.0665, 0.9537], ["O", "2i", 0.3016, 0.0284, 0.6013], ["O", "2i", 0.3224, 0.4457, 0.9568], ["O", "2i", 0.3342, 0.6557, 0.5875], ["O", "2i", 0.3619, 0.3141, 0.7248], ["O", "2i", 0.4128, 0.3889, 0.2467], ["O", "2i", 0.4192, 0.0067, 0.2379]], "relaxed_in": "r²SCAN", "starting_structure": "a guess, made by putting other elements into another crystal's structure, and relaxing or resizing it with learned potentials"}, "values": {"mean_charges_e": {"Sr": 1.69, "Mo": 2.83, "Se": 2.1, "O": -1.1}, "charges_of_unlike_sites_e": {"O1": -1.2, "O2": -1.19, "O3": -1.19, "O4": -1.2, "O5": -1.13, "O6": -0.9, "O7": -1.2, "O8": -0.89, "O9": -1.22, "O10": -1.14, "O11": -1.02, "O12": -0.94}, "mean_basin_volumes_Å3": {"Sr": 16.6, "Mo": 9.1, "Se": 15.0, "O": 14.8}}, "ground_state": {"method": "r²SCAN", "program": "our DFT code", "energy_above_hull_meV_per_atom": 0, "magnetic_order": "none"}, "run_times": {"this_property": ["Our DFT code, r²SCAN single point with Bader charges (36 atoms, 90 k-points): 46 s on 16 vCPUs (AMD EPYC)."]}}